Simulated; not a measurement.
{"film": "amorphous Ga–Zn oxide (Ga:Zn = 1:5)", "defect": "one added O", "series": "Added O atoms in amorphous Ga–Zn oxide (Ga:Zn = 1:5), from site to site", "method": "Plane-wave PAW DFT in our DFT code, at the one k-point (¼, ¼, ¼) and at the film's own fixed lattice. r²SCAN found the structures, with the middle of a smooth cutoff at 330 eV in the searches and then at 540 eV. HSE06, DD-PBE0 and HISS are single points at those structures, at 510 eV. DD-PBE0 has 1/ε∞ = 0.288 of exact exchange, by the film's calculated ε∞, and HISS is a double range-separated hybrid. An even number of electrons was relaxed without spin, and then tested for a lower magnetic state in r²SCAN, but in the hybrids only at a peroxide's saddles with a narrow gap. \"HSE06, relaxed\" is no single point, but has each structure converged again in HSE06. At each charge DFT relaxed starting structures about the site. Where a first round of those gave a form of the wanted sort, with an even number of electrons, a learned potential proposed more. The lowest form of that sort was taken, which needn't be the lowest in the cell. Where hops were searched, it then settled, step by step, into any lower minimum that it reaches with its charge kept, either over less than 0.2 eV or, if that minimum is no hop away, by a way no higher than its lowest hop. The film wasn't annealed about it. At −2 the added O is an oxide ion like the rest, and is taken to be the one that is left over when all O are matched to the perfect film's sites by the least movement. At 0 two O are bonded, as a peroxide. The first starts lay within about 3.5 Å of the chosen O, and were followed wherever they relaxed to. The charge −1, which has one hole within 4.2 Å of the added O, was searched from their forms. A single hole counts as trapped if two atoms have at least 0.45 of its spin in r²SCAN, by Hirshfeld's moments. r²SCAN tends to spread a hole, and to distort the film too little about it. It may find none where a hybrid would, and the hybrids' single points may bind one too weakly. That, or a missed form, would make the correlation energy U too low. So a hole was also relaxed in HSE06 directly, with the metals pushed back from one O near the defect, and the spin set there. It began from r²SCAN's lowest minimum, or from the form with no hole, and r²SCAN's starts may include its result. In \"HSE06, relaxed\", levels and comparisons between sites take the lower of the two forms, unless that hole went over 4.2 Å away. Where it's over 0.1 eV the lower, those comparisons leave out the other methods' values that involve this charge, as a film's means always do. They leave out those values in every method where HSE06's hole didn't stay at the defect, and r²SCAN's lies over 0.2 eV above one that spread or went elsewhere. A hop moves the defect by over 1.5 Å, or changes which anions are bonded to each other. It keeps its charge all the way, and in r²SCAN has a barrier back of at least 0.15 eV. Ways on which the charge leaves for a band weren't aimed at, and don't count. An oxide ion often moves by pushing on the next, so any O within 3 Å of it may make that move. But where the spare's own place moves no more than 1.5 Å, it's called a rearrangement, and isn't ranked among the ion's hops. A peroxide's paths were searched without spin, so a lower one on which its two holes part would be missed. A hop's barrier is r²SCAN's highest saddle over the start, with no zero-point energy or correction for images. Where it has several, those within 0.1 eV of that one were tested too, and some lower ones, as where its prefactor is large. So was every saddle at which a peroxide's bond is over 1.6 Å long, or shared with a third O, as the hybrids raise those. Its rate adds the waiting time over any of them that lengthens the wait by a quarter or more in some method. An untested one may still be the slowest. A rate is along that one way, and counts no time in any minimum but the start. A hop's end may fall further. A single hop may be undone, so these aren't the activation energies of diffusion. Climbing-image nudged elastic bands (NEBs) ran towards the likeliest neighbouring minima. A saddle was sought at each hump, and any that converged was relaxed down both sides, until saddles, or NEBs with no hump, joined the two ends, or a few rounds had run. The lowest hops found are given, with each sort of end in turn. Rates are from harmonic transition-state theory with quantum modes and no thermal expansion, times Skodje and Truhlar's tunnelling factor for a parabolic barrier. A prefactor is one saddle's rate divided by exp(−barrier/kT), so it includes the zero-point energy, which the barrier leaves out. Every method's rate has r²SCAN's prefactor, in which any other mode within 15 cm⁻¹ of zero counts as 15. The modes are the whole cell's, at the lower cutoff. Structures and charges are r²SCAN's. A way that was still unjoined after a few rounds of NEBs was dropped, unless those put it under every joined hop, in which case more were run. In, Ga and Zn count as bonded to O, F or N within 2.65, 2.35 and 2.5 Å, and to Cl within 0.35 more. Two anions are bonded within 2.1 Å, or 2.3 with Cl. A metal's count of O leaves out an added O₂. Its bond to O is broken or made if it passes that length by 0.15 Å on both sides.", "film's_making": "The film is modelled by 7 cubic, periodic and stoichiometric cells of 150 atoms, with no surface and no hydrogen of their own. A learned potential cooled each from a melt, at 30 K/ps from 1,900 to 700 K, at no pressure. Most compositions were cooled more slowly, but those like this one then tend to crystallise. 1 more of this film's cells was dropped for beginning to crystallise. r²SCAN relaxed the cells to zero pressure, though a cube keeps a shear stress of about 1 GPa, and aged them: it put a vacancy (neutral, and +2) or a proton at each O, or a hydride beside each metal atom, relaxed, undid that and relaxed again, and kept any form that was over 0.04 eV lower with no O–O or metal–metal bond. A wider search can still find lower ones. A sputtered or ALD film isn't made so, and its structure may differ.", "known_errors": "At 14 sites of seven such defects in two compositions, r²SCAN's search was repeated with about twice the starts and paths. Two, of F and Cl in an O's place, found lower starts and hadn't ended. Of the others' 14 lowest barriers, eight stayed within 0.05 eV, and six fell, by 3 to 23%, so a lower hop is often missed. Converged again in cells four times as large, in r²SCAN at the lower cutoff, 13 barriers moved by 0.06 eV (root mean square; 4% of their mean), and one of them by about 20%. Another, which moves 26 atoms, didn't converge there. At the same structures, 94 r²SCAN barriers, none of them O₂'s, differed in VASP by 0.05 eV (root mean square; 4% of their mean), and the oxide ion's by 9%. Against the RPA at the same structures, 131 barriers of F, Cl, N₂ and the oxide ion differed by 8% in r²SCAN, 4% in HSE06, 5% in DD-PBE0 and 14% in HISS (root mean squares, over their mean of 1.3 eV). But 31 of a peroxide were on average 5% under the RPA's in r²SCAN, and 28% over it in HSE06, 33% in DD-PBE0 and 55% in HISS. These defects' prefactors weren't tested, and nor was the harmonic approximation.", "lab_check": "We know of no measured barrier or rate that is surely this defect's, so these values are unchecked.", "cell": {"atoms": "Ga12 Zn60 O78", "side_Å": 12.43, "film's_density_g/cm³": 5.27}, "site": "cell 2, site 108, an O that was chosen at random, apart from its cell's others", "charges": [{"charge": "−2", "start": {"it_is": "an oxide ion", "its_anions": [{"atom": "O", "its_metals_(and_how_many_O_each_has)": "Zn at 1.96 Å (4 O), Zn at 1.99 Å (4 O), Zn at 2.00 Å (4 O), Zn at 2.06 Å (4 O)", "Bader_charge_e": -1.28}]}, "other_charges'_lowest_forms,_with_electrons_at_the_conduction_edge": {"0": {"away_Å": 6.6, "over_this_start,_with_that_move_but_no_barrier_eV": {"r²SCAN": 1.96, "HSE06": 2.45, "DD-PBE0": 3.38, "HISS": 3.33, "HSE06, relaxed": 2.46}}, "−1": {"away_Å": 2.7, "over_this_start,_with_that_move_but_no_barrier_eV": {"r²SCAN": 0.76, "HSE06": 1.25, "DD-PBE0": 1.73, "HISS": 1.74, "HSE06, relaxed": 1.23}}}, "search": "22 relaxations at neighbouring places, 27 NEBs and 20 saddles, some of which may be the same", "hops": [{"hop": "the spare oxide ion moves on", "the_spare's_place_moves,_whichever_O_takes_it,_by_Å": 1.53, "saddles_on_the_way": 2, "film's_change": {"furthest_move": "O by 1.53 Å", "move_over_0.5_Å": "6 O, 1 Ga and 4 Zn", "bonds_broken": "1 Ga–O and 6 Zn–O", "bonds_made": "1 Ga–O and 3 Zn–O"}, "saddle": {"its_unstable_mode_moves_most": "O", "moving_O's_metals": "Zn at 1.95 Å (4 O), Zn at 1.97 Å (4 O), Zn at 1.97 Å (4 O)", "atoms_within_3.5_Å_of_the_moving_O_xyz": "O 0.00 0.00 0.00; Zn 1.23 0.38 -1.47; Zn -1.64 0.10 -1.08; Zn 0.90 1.07 1.39; O -0.46 0.75 -2.61; Zn -0.57 2.83 -0.46; O -0.59 0.99 2.73; Ga 0.73 -2.83 1.05; O -2.44 -1.75 -0.92; O 1.01 2.94 0.56; O 1.66 -1.20 -2.57; O 2.58 0.50 2.01; O 1.09 -1.92 2.49; Zn -0.46 -0.96 3.22; Ga -2.17 1.72 2.11", "imaginary_wavenumber_cm⁻¹": 91}, "end": {"it_is": "an oxide ion", "its_anions": [{"atom": "O", "its_metals_(and_how_many_O_each_has)": "Ga at 1.87 Å (4 O), Zn at 1.98 Å (4 O), Zn at 2.09 Å (4 O)", "Bader_charge_e": -1.3}]}, "end_over_the_start_eV": {"r²SCAN": 0.08, "HSE06": 0.1, "DD-PBE0": 0.14, "HISS": 0.18, "HSE06, relaxed": 0.1}, "barrier_eV": {"r²SCAN": 0.9, "HSE06": 0.93, "DD-PBE0": 0.96, "HISS": 0.98, "HSE06, relaxed": 0.93}, "barrier's_range_across_methods": {"eV": 0.09, "percent_of_their_mean": 9}, "zero-point_change_eV": -0.01, "other_saddles_that_slow_it": [{"over_r²SCAN's_highest_eV": {"r²SCAN": -0.12, "HSE06": -0.11, "DD-PBE0": -0.1, "HISS": -0.01}, "imaginary_wavenumber_cm⁻¹": 158, "zero-point_change_eV": -0.05, "prefactor_THz": {"100 °C": 240.0, "250 °C": 210.0, "400 °C": 200.0}}], "rates": {"100 °C": {"prefactor_THz": 73.0, "log10_of_the_rate_per_second": {"r²SCAN": 1.8, "HSE06": 1.3, "DD-PBE0": 0.9, "HISS": 0.5, "HSE06, relaxed": 1.3}, "range_in_decades": 1.2}, "250 °C": {"prefactor_THz": 79.0, "log10_of_the_rate_per_second": {"r²SCAN": 5.3, "HSE06": 4.9, "DD-PBE0": 4.7, "HISS": 4.3, "HSE06, relaxed": 4.9}, "range_in_decades": 0.9}, "400 °C": {"prefactor_THz": 82.0, "log10_of_the_rate_per_second": {"r²SCAN": 7.2, "HSE06": 6.9, "DD-PBE0": 6.7, "HISS": 6.4, "HSE06, relaxed": 6.9}, "range_in_decades": 0.7}}, "notes": ["Its rates count the other saddle given too, while the barrier and the prefactor beside them are those of r²SCAN's highest alone. A height over it is from single points at both saddles, as the search left them, with spin tested only at a narrow gap. Relaxed HSE06 takes HSE06's."]}, {"hop": "the spare oxide ion moves on", "the_spare's_place_moves,_whichever_O_takes_it,_by_Å": 7.67, "saddles_on_the_way": 4, "film's_change": {"furthest_move": "O by 2.66 Å", "move_over_0.5_Å": "6 O and 7 Zn", "bonds_broken": "10 Zn–O", "bonds_made": "10 Zn–O"}, "saddle": {"its_unstable_mode_moves_most": "Zn", "moving_O's_metals": "Zn at 1.93 Å (4 O), Zn at 1.95 Å (4 O), Zn at 2.07 Å (4 O)", "atoms_within_3.5_Å_of_the_moving_O_xyz": "O 0.00 0.00 0.00; Zn -1.56 0.81 -0.80; Zn -1.09 -1.17 1.11; Zn 1.36 1.17 -1.02; O -0.26 2.14 -1.60; Zn 1.61 -1.81 -1.31; O -2.50 -1.20 -0.29; O 1.79 -0.26 -2.35; O 1.41 -0.87 2.67; Zn -1.75 -1.93 -1.85; O -0.04 -2.77 -1.78; O -0.28 -3.00 1.46; Zn -0.07 0.08 3.37", "imaginary_wavenumber_cm⁻¹": 76}, "end": {"it_is": "an oxide ion", "its_anions": [{"atom": "O", "its_metals_(and_how_many_O_each_has)": "Zn at 1.95 Å (4 O), Zn at 2.02 Å (5 O), Zn at 2.05 Å (4 O), Zn at 2.10 Å (4 O), Zn at 2.26 Å (5 O)", "Bader_charge_e": -1.3}]}, "end_over_the_start_eV": {"r²SCAN": 0.28, "HSE06": 0.29, "DD-PBE0": 0.28, "HISS": 0.25, "HSE06, relaxed": 0.29}, "barrier_eV": {"r²SCAN": 0.9, "HSE06": 0.97, "DD-PBE0": 1.0, "HISS": 1.06, "HSE06, relaxed": 0.97}, "barrier's_range_across_methods": {"eV": 0.16, "percent_of_their_mean": 17}, "zero-point_change_eV": -0.02, "other_saddles_that_slow_it": [{"over_r²SCAN's_highest_eV": {"r²SCAN": -0.08, "HSE06": -0.07, "DD-PBE0": -0.05, "HISS": 0.03}, "imaginary_wavenumber_cm⁻¹": 35, "zero-point_change_eV": -0.07, "prefactor_THz": {"100 °C": 100.0, "250 °C": 78.0, "400 °C": 69.0}}, {"over_r²SCAN's_highest_eV": {"r²SCAN": -0.1, "HSE06": -0.07, "DD-PBE0": -0.04, "HISS": 0.08}, "imaginary_wavenumber_cm⁻¹": 62, "zero-point_change_eV": -0.1, "prefactor_THz": {"100 °C": 250.0, "250 °C": 170.0, "400 °C": 140.0}}], "rates": {"100 °C": {"prefactor_THz": 22.0, "log10_of_the_rate_per_second": {"r²SCAN": 1.2, "HSE06": 0.2, "DD-PBE0": -0.1, "HISS": -1.4, "HSE06, relaxed": 0.2}, "range_in_decades": 2.6}, "250 °C": {"prefactor_THz": 21.0, "log10_of_the_rate_per_second": {"r²SCAN": 4.6, "HSE06": 4.0, "DD-PBE0": 3.7, "HISS": 2.7, "HSE06, relaxed": 4.0}, "range_in_decades": 1.9}, "400 °C": {"prefactor_THz": 21.0, "log10_of_the_rate_per_second": {"r²SCAN": 6.6, "HSE06": 6.0, "DD-PBE0": 5.8, "HISS": 5.0, "HSE06, relaxed": 6.0}, "range_in_decades": 1.5}}, "notes": ["Its rates count the other saddles given too, while the barrier and the prefactor beside them are those of r²SCAN's highest alone. A height over it is from single points at both saddles, as the search left them, with spin tested only at a narrow gap. Relaxed HSE06 takes HSE06's.", "Much of the cell rearranges on the way, so its barrier and prefactor may depend strongly on the cell's size."]}], "barriers_of_the_other_hops_that_were_found,_in_r²SCAN_at_the_lower_cutoff_eV": [1.23, 1.86], "notes": ["In r²SCAN, another charge's lowest form lies under the top of every hop that was found, so it may sooner change its charge. Doing so in place may take more."]}, {"charge": "0", "start": {"it_is": "a peroxide ion", "bonds": ["O–O at 1.505 Å"], "its_anions": [{"atom": "O", "its_metals_(and_how_many_O_each_has)": "Zn at 1.99 Å (4 O), Zn at 2.02 Å (4 O)", "Bader_charge_e": -0.72}, {"atom": "O", "its_metals_(and_how_many_O_each_has)": "Zn at 2.05 Å (4 O), Zn at 2.12 Å (5 O)", "Bader_charge_e": -0.67}]}, "other_charges'_lowest_forms,_with_electrons_at_the_conduction_edge": {"−1": {"away_Å": 4.5, "over_this_start,_with_that_move_but_no_barrier_eV": {"r²SCAN": -1.21, "HSE06": -1.2, "DD-PBE0": -1.65, "HISS": -1.6, "HSE06, relaxed": -1.23}}, "−2": {"away_Å": 6.6, "over_this_start,_with_that_move_but_no_barrier_eV": {"r²SCAN": -1.96, "HSE06": -2.45, "DD-PBE0": -3.38, "HISS": -3.33, "HSE06, relaxed": -2.46}}}, "search": "36 relaxations at neighbouring places, 19 NEBs and 26 saddles, some of which may be the same", "hops": [{"hop": "the O–O bond passes to another pair of O", "saddles_on_the_way": 1, "film's_change": {"furthest_move": "O by 1.95 Å", "move_over_0.5_Å": "1 O and 1 Zn", "bonds_broken": "1 Zn–O", "bonds_made": "1 Zn–O"}, "saddle": {"its_unstable_mode_moves_most": "O", "bonds": ["O–O at 1.975 Å"], "its_anions": [{"atom": "O", "its_metals_(and_how_many_O_each_has)": "Ga at 1.83 Å (4 O), Zn at 2.04 Å (4 O), Zn at 2.19 Å (5 O)", "Bader_charge_e": -1.01}, {"atom": "O", "its_metals_(and_how_many_O_each_has)": "Zn at 1.95 Å (5 O), Zn at 2.00 Å (4 O)", "Bader_charge_e": -0.67}], "moving_O's_metals": "Zn at 1.95 Å (5 O), Zn at 2.00 Å (4 O)", "atoms_within_3.5_Å_of_the_moving_O_xyz": "O 0.00 0.00 0.00; Zn 1.49 -1.19 -0.39; O 1.50 0.95 -0.87; Zn -1.40 1.42 -0.18; O -1.51 -1.42 0.86; Zn -1.46 -2.14 -0.96; Ga 1.25 2.52 0.04; O 1.13 1.97 1.81; O -1.90 1.40 1.70; O -1.36 -0.92 -2.48; O 0.42 -2.89 -0.95; Ga -0.34 1.38 2.74; O 1.98 -2.04 1.46; O -0.45 3.17 -0.44; Zn -3.08 -0.23 1.16", "imaginary_wavenumber_cm⁻¹": 306}, "end": {"it_is": "a peroxide ion", "bonds": ["O–O at 1.491 Å"], "its_anions": [{"atom": "O", "its_metals_(and_how_many_O_each_has)": "Ga at 1.84 Å (4 O), Zn at 1.99 Å (4 O)", "Bader_charge_e": -0.75}, {"atom": "O", "its_metals_(and_how_many_O_each_has)": "Zn at 1.95 Å (4 O), Zn at 2.10 Å (4 O)", "Bader_charge_e": -0.65}]}, "end_over_the_start_eV": {"r²SCAN": 0.33, "HSE06": 0.26, "DD-PBE0": 0.24, "HISS": 0.16, "HSE06, relaxed": 0.26}, "barrier_eV": {"r²SCAN": 1.17, "HSE06": 1.63, "DD-PBE0": 1.71, "HISS": 1.87, "HSE06, relaxed": 1.62}, "barrier's_range_across_methods": {"eV": 0.7, "percent_of_their_mean": 43}, "zero-point_change_eV": -0.02, "rates": {"100 °C": {"prefactor_THz": 5.9, "log10_of_the_rate_per_second": {"r²SCAN": -3.0, "HSE06": -9.3, "DD-PBE0": -10.3, "HISS": -12.4, "HSE06, relaxed": -9.1}, "range_in_decades": 9.4}, "250 °C": {"prefactor_THz": 5.4, "log10_of_the_rate_per_second": {"r²SCAN": 1.5, "HSE06": -3.0, "DD-PBE0": -3.7, "HISS": -5.2, "HSE06, relaxed": -2.9}, "range_in_decades": 6.7}, "400 °C": {"prefactor_THz": 5.2, "log10_of_the_rate_per_second": {"r²SCAN": 4.0, "HSE06": 0.5, "DD-PBE0": -0.1, "HISS": -1.3, "HSE06, relaxed": 0.6}, "range_in_decades": 5.2}}, "notes": ["At the saddle, in HISS, it's at least partly spin-polarised, though the structure was found without spin."]}], "barriers_of_the_other_hops_that_were_found,_in_r²SCAN_at_the_lower_cutoff_eV": [1.25, 1.26, 1.35, 1.36, 1.99, 2.15], "notes": ["In r²SCAN, HSE06, DD-PBE0, HISS and relaxed HSE06, another charge's lowest form lies under the top of every hop that was found, so it may sooner change its charge in a film that has free electrons. Doing so in place may take more."]}], "note_on_the_runs": "A run of rough relaxations has up to four, with the time of all and the steps of the longest.", "run_times": ["rough r²SCAN relaxations of a search, in our DFT code, 15 runs (151 atoms): 276 to 1,242 s each on 4 vCPUs (AMD EPYC, AMD EPYC 9755, Intel Xeon).", "rough r²SCAN bands, with their saddles and descents, in our DFT code, 46 runs (151 atoms): 147 to 2,731 s each on 4 vCPUs (AMD EPYC, AMD EPYC 9755, Intel Xeon).", "r²SCAN saddle search and single point, in our DFT code, 3 runs (151 atoms): 163 to 548 s each on 8 vCPUs (AMD EPYC, AMD EPYC 9755).", "single points in HSE06, DD-PBE0, HISS, with the search for lower states, in our DFT code, 6 runs (151 atoms): 34 to 228 s each on one H100.", "HSE06 saddle search and single point, in our DFT code, 3 runs (151 atoms): 20 to 29 s each on one H100.", "r²SCAN relaxation and single point, in our DFT code, 3 runs (151 atoms): 143 to 244 s each on 8 vCPUs (AMD EPYC, AMD EPYC 9755, Intel Xeon 6975P-C).", "HSE06 relaxation and single point, in our DFT code, 3 runs (151 atoms): 20 to 28 s each on one H100.", "the whole cell's rough r²SCAN force constants, by finite differences, in our DFT code, 8 runs (151 atoms): 128 to 190 s each on one H100.", "single points in r²SCAN, HSE06, DD-PBE0, HISS, with the search for lower states, in our DFT code, 5 runs (151 atoms): 35 to 60 s each on one H100."]}